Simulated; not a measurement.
{"series": "Diffusion of B in place of Si, with one Si vacancy, along interfaces of TiSi2 (C54)", "what_changes": "the liner or cap", "about": "These values are gathered from the members' own records, and the series may have further members that aren't given here. A pair of members is compared in the methods that have both. The methods disagree on it if two put it in opposite orders, each by more than any stated margin, and it's otherwise too close to tell if one is within that margin. Signs are counted likewise. A percentage is null where the mean size is within the margin. Agreement between methods doesn't show that they're right.", "quantities": [{"quantity": "migration barrier in the easiest direction, in eV", "methods_and_checks": ["r²SCAN forms and saddles in the DFT code, from a learned potential's search, with the other methods as single points on those structures, scaled to their own lattices. They're at 0 K, with one defect in a small periodic cell. Each migration barrier counts from the lowest state in its own cell, so an interface that binds the mover can have a higher one than the crystal and still carry more. A migration barrier leaves out the cost of forming the defect. Antisites weren't sought beside a guest, while one of the host's own defects stands for any small group that was found with that atom less or more. Guests weren't tried inside the liner or cap. This sort missed its lab check, of activation energies along wires' interfaces. Differences between liners or caps were off by 0.39 eV, or 128% of their measured size. Real liners and caps are often amorphous, and ours are crystals."], "members": [{"member": "coincidence interface of C54 TiSi2(001) with Si-terminated 3C-SiC(111)", "note": "The clean interface already has Ti on a site of the crystal's Si (0.8 Å from the plane) and Si on a site of the crystal's Ti (1.4 Å from the plane). Sites here are named by their atoms in the clean cell. So a guest or vacancy in such an atom's place is really on the other sublattice, and its binding includes that antisite's removal, while the other element in its place restores the crystal's order.", "r²SCAN": 1.86, "PBEsol": 1.88, "RPBE": 1.72}, {"member": "coincidence interface of C54 TiSi2(001) with Ti-terminated TiN(111)", "note": "For B in place of Si, with one Si vacancy, at the interface: its route along [110] passes a form with an atom on another element's site, and such routes weren't sought systematically. For B in place of Si, with one Si vacancy, at the interface: in r²SCAN and RPBE, the cell without the defect is magnetic, which may be an artefact. For B in place of Si, with one Si vacancy, at the interface: the final single point at its lowest form is magnetic, which lowers it by 0.15 eV in r²SCAN, and it wasn't relaxed in that state. For B in place of Si, with one Si vacancy, at the interface: the final single point at its highest point along [110] is magnetic, which lowers it by 0.14 eV in r²SCAN, and it wasn't relaxed in that state. At the interface a lone Si vacancy's lowest form has antisites in r²SCAN. Those weren't sought systematically beside the guest, so the pair may be only metastable, and its values don't compare with that vacancy's.", "r²SCAN": 2.43, "PBEsol": 2.39, "RPBE": 2.2}], "agreement": {"margin": 0.05, "all methods": {"on_each_member's_sign": {"agree": 2, "disagree": 0}, "on_each_pair's_order": {"agree": 1, "disagree": 0}}, "PBEsol against r²SCAN": {"on_each_member's_sign": {"agree": 2, "disagree": 0}, "on_each_pair's_order": {"agree": 1, "disagree": 0}, "mean_difference": -0.01, "mean_absolute_difference_as_percent_of_the_mean_size": 1.4, "mean_absolute_difference_in_changes_between_members_as_percent_of_their_mean_size": 10.5}, "RPBE against r²SCAN": {"on_each_member's_sign": {"agree": 2, "disagree": 0}, "on_each_pair's_order": {"agree": 1, "disagree": 0}, "mean_difference": -0.185, "mean_absolute_difference_as_percent_of_the_mean_size": 8.6, "mean_absolute_difference_in_changes_between_members_as_percent_of_their_mean_size": 15.8}}}, {"quantity": "segregation energy of the lowest state, in eV (negative where it's bound)", "methods_and_checks": ["r²SCAN forms and saddles in the DFT code, from a learned potential's search, with the other methods as single points on those structures, scaled to their own lattices. They're at 0 K, with one defect in a small periodic cell. Each migration barrier counts from the lowest state in its own cell, so an interface that binds the mover can have a higher one than the crystal and still carry more. A migration barrier leaves out the cost of forming the defect. Antisites weren't sought beside a guest, while one of the host's own defects stands for any small group that was found with that atom less or more. Guests weren't tried inside the liner or cap. This sort missed its lab check, of activation energies along wires' interfaces. Differences between liners or caps were off by 0.39 eV, or 128% of their measured size. Real liners and caps are often amorphous, and ours are crystals. "], "members": [{"member": "coincidence interface of C54 TiSi2(001) with Si-terminated 3C-SiC(111)", "note": "The clean interface already has Ti on a site of the crystal's Si (0.8 Å from the plane) and Si on a site of the crystal's Ti (1.4 Å from the plane). Sites here are named by their atoms in the clean cell. So a guest or vacancy in such an atom's place is really on the other sublattice, and its binding includes that antisite's removal, while the other element in its place restores the crystal's order.", "r²SCAN": -2.88, "PBEsol": -2.65, "RPBE": -2.66}, {"member": "coincidence interface of C54 TiSi2(001) with Ti-terminated TiN(111)", "note": "For B in place of Si, with one Si vacancy, at the interface: its route along [110] passes a form with an atom on another element's site, and such routes weren't sought systematically. For B in place of Si, with one Si vacancy, at the interface: in r²SCAN and RPBE, the cell without the defect is magnetic, which may be an artefact. For B in place of Si, with one Si vacancy, at the interface: the final single point at its lowest form is magnetic, which lowers it by 0.15 eV in r²SCAN, and it wasn't relaxed in that state. For B in place of Si, with one Si vacancy, at the interface: the final single point at its highest point along [110] is magnetic, which lowers it by 0.14 eV in r²SCAN, and it wasn't relaxed in that state. At the interface a lone Si vacancy's lowest form has antisites in r²SCAN. Those weren't sought systematically beside the guest, so the pair may be only metastable, and its values don't compare with that vacancy's.", "r²SCAN": -2.41, "PBEsol": -2.27, "RPBE": -2.16}], "agreement": {"margin": 0.05, "all methods": {"on_each_member's_sign": {"agree": 2, "disagree": 0}, "on_each_pair's_order": {"agree": 1, "disagree": 0}}, "PBEsol against r²SCAN": {"on_each_member's_sign": {"agree": 2, "disagree": 0}, "on_each_pair's_order": {"agree": 1, "disagree": 0}, "mean_difference": 0.185, "mean_absolute_difference_as_percent_of_the_mean_size": 7.0, "mean_absolute_difference_in_changes_between_members_as_percent_of_their_mean_size": 19.1}, "RPBE against r²SCAN": {"on_each_member's_sign": {"agree": 2, "disagree": 0}, "on_each_pair's_order": {"agree": 1, "disagree": 0}, "mean_difference": 0.235, "mean_absolute_difference_as_percent_of_the_mean_size": 8.9, "mean_absolute_difference_in_changes_between_members_as_percent_of_their_mean_size": 6.4}}}, {"quantity": "migration barrier in the easiest direction less the perfect crystal's, in eV", "methods_and_checks": ["r²SCAN forms and saddles in the DFT code, from a learned potential's search, with the other methods as single points on those structures, scaled to their own lattices. They're at 0 K, with one defect in a small periodic cell. Each migration barrier counts from the lowest state in its own cell, so an interface that binds the mover can have a higher one than the crystal and still carry more. A migration barrier leaves out the cost of forming the defect. Antisites weren't sought beside a guest, while one of the host's own defects stands for any small group that was found with that atom less or more. Guests weren't tried inside the liner or cap. This sort missed its lab check, of activation energies along wires' interfaces. Differences between liners or caps were off by 0.39 eV, or 128% of their measured size. Real liners and caps are often amorphous, and ours are crystals."], "members": [{"member": "coincidence interface of C54 TiSi2(001) with Si-terminated 3C-SiC(111)", "note": "The clean interface already has Ti on a site of the crystal's Si (0.8 Å from the plane) and Si on a site of the crystal's Ti (1.4 Å from the plane). Sites here are named by their atoms in the clean cell. So a guest or vacancy in such an atom's place is really on the other sublattice, and its binding includes that antisite's removal, while the other element in its place restores the crystal's order.", "r²SCAN": 0.89, "PBEsol": 0.92, "RPBE": 0.85}, {"member": "coincidence interface of C54 TiSi2(001) with Ti-terminated TiN(111)", "note": "For B in place of Si, with one Si vacancy, at the interface: its route along [110] passes a form with an atom on another element's site, and such routes weren't sought systematically. For B in place of Si, with one Si vacancy, at the interface: in r²SCAN and RPBE, the cell without the defect is magnetic, which may be an artefact. For B in place of Si, with one Si vacancy, at the interface: the final single point at its lowest form is magnetic, which lowers it by 0.15 eV in r²SCAN, and it wasn't relaxed in that state. For B in place of Si, with one Si vacancy, at the interface: the final single point at its highest point along [110] is magnetic, which lowers it by 0.14 eV in r²SCAN, and it wasn't relaxed in that state. At the interface a lone Si vacancy's lowest form has antisites in r²SCAN. Those weren't sought systematically beside the guest, so the pair may be only metastable, and its values don't compare with that vacancy's.", "r²SCAN": 1.47, "PBEsol": 1.42, "RPBE": 1.33}], "agreement": {"margin": 0.05, "all methods": {"on_each_member's_sign": {"agree": 2, "disagree": 0}, "on_each_pair's_order": {"agree": 1, "disagree": 0}}, "PBEsol against r²SCAN": {"on_each_member's_sign": {"agree": 2, "disagree": 0}, "on_each_pair's_order": {"agree": 1, "disagree": 0}, "mean_difference": -0.01, "mean_absolute_difference_as_percent_of_the_mean_size": 3.4, "mean_absolute_difference_in_changes_between_members_as_percent_of_their_mean_size": 13.8}, "RPBE against r²SCAN": {"on_each_member's_sign": {"agree": 2, "disagree": 0}, "on_each_pair's_order": {"agree": 1, "disagree": 0}, "mean_difference": -0.09, "mean_absolute_difference_as_percent_of_the_mean_size": 7.6, "mean_absolute_difference_in_changes_between_members_as_percent_of_their_mean_size": 17.2}}}, {"quantity": "activation energy of that mover's dilute flux in the easiest direction less the perfect crystal's, in eV (with the segregation energy counted)", "methods_and_checks": ["r²SCAN forms and saddles in the DFT code, from a learned potential's search, with the other methods as single points on those structures, scaled to their own lattices. They're at 0 K, with one defect in a small periodic cell. Each migration barrier counts from the lowest state in its own cell, so an interface that binds the mover can have a higher one than the crystal and still carry more. A migration barrier leaves out the cost of forming the defect. Antisites weren't sought beside a guest, while one of the host's own defects stands for any small group that was found with that atom less or more. Guests weren't tried inside the liner or cap. This sort missed its lab check, of activation energies along wires' interfaces. Differences between liners or caps were off by 0.39 eV, or 128% of their measured size. Real liners and caps are often amorphous, and ours are crystals. "], "members": [{"member": "coincidence interface of C54 TiSi2(001) with Si-terminated 3C-SiC(111)", "note": "The clean interface already has Ti on a site of the crystal's Si (0.8 Å from the plane) and Si on a site of the crystal's Ti (1.4 Å from the plane). Sites here are named by their atoms in the clean cell. So a guest or vacancy in such an atom's place is really on the other sublattice, and its binding includes that antisite's removal, while the other element in its place restores the crystal's order.", "r²SCAN": -1.99, "PBEsol": -1.73, "RPBE": -1.81}, {"member": "coincidence interface of C54 TiSi2(001) with Ti-terminated TiN(111)", "note": "For B in place of Si, with one Si vacancy, at the interface: its route along [110] passes a form with an atom on another element's site, and such routes weren't sought systematically. For B in place of Si, with one Si vacancy, at the interface: in r²SCAN and RPBE, the cell without the defect is magnetic, which may be an artefact. For B in place of Si, with one Si vacancy, at the interface: the final single point at its lowest form is magnetic, which lowers it by 0.15 eV in r²SCAN, and it wasn't relaxed in that state. For B in place of Si, with one Si vacancy, at the interface: the final single point at its highest point along [110] is magnetic, which lowers it by 0.14 eV in r²SCAN, and it wasn't relaxed in that state. At the interface a lone Si vacancy's lowest form has antisites in r²SCAN. Those weren't sought systematically beside the guest, so the pair may be only metastable, and its values don't compare with that vacancy's.", "r²SCAN": -0.95, "PBEsol": -0.84, "RPBE": -0.83}], "agreement": {"margin": 0.05, "all methods": {"on_each_member's_sign": {"agree": 2, "disagree": 0}, "on_each_pair's_order": {"agree": 1, "disagree": 0}}, "PBEsol against r²SCAN": {"on_each_member's_sign": {"agree": 2, "disagree": 0}, "on_each_pair's_order": {"agree": 1, "disagree": 0}, "mean_difference": 0.185, "mean_absolute_difference_as_percent_of_the_mean_size": 12.6, "mean_absolute_difference_in_changes_between_members_as_percent_of_their_mean_size": 14.4}, "RPBE against r²SCAN": {"on_each_member's_sign": {"agree": 2, "disagree": 0}, "on_each_pair's_order": {"agree": 1, "disagree": 0}, "mean_difference": 0.15, "mean_absolute_difference_as_percent_of_the_mean_size": 10.2, "mean_absolute_difference_in_changes_between_members_as_percent_of_their_mean_size": 5.8}}}]}